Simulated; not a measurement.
{"property": "binding of a point defect to a dislocation", "host": "W", "host_structure": "bcc", "dislocation": "1/2⟨111⟩ edge dislocation", "burgers_vector": "1/2⟨111⟩, 2.73 Å long", "line": "⟨112⟩", "glide_plane": "{110}", "defect": "Zn in place of W", "series": ["Substitutes for W, and its vacancy, at the 1/2⟨111⟩ edge dislocation in W, by defect", "Zn in place of W at the dislocations of W, by dislocation", "Substitutional Zn at the 1/2⟨111⟩ edge dislocation in bcc elements, by host"], "definition": "The defect's energy in the perfect crystal less that at its best place found at the core, each over the same cell without it, so that a positive value means attraction. The defect is defined by the atoms added and removed, and may take any shape.", "cell": "A periodic cell of 609 atoms, 7.7 Å long along the line, has two straight dislocations of opposite sign. Each lies 24 Å from the nearest other, and the cell was strained to cancel its mean normal stresses across the line, which leaves shear stresses of up to 0.2 GPa. One dislocation takes the defect.", "method": "Plane-wave PAW DFT in our DFT code, at 0 K, with no vibrations or spin–orbit coupling. Every run has a cutoff of 330 eV (the middle of its fade, and below the program's default for many elements), with our DFT code's larger frozen core for W, and Gaussian smearing of 0.25 eV. PBEsol relaxed the structures, at its own lattice. The values in r²SCAN and RPBE are single points on those, scaled to each one's own volume. Each supercell's energy follows our DFT code's search for lower electronic states, magnetic ones included. The reference is a perfect supercell of 216 atoms with the same length along the line. Forces are under 0.02 eV/Å, with the atoms over 11 Å across the line from the defect held, on a 1×1×2 k-mesh that is shifted by a quarter step. Half-shifted meshes of 2×2×8 and 3×3×8 in the two cells, run from the same moments with no new search, change PBEsol's binding by +0.10 eV, which is added to each method's value. They also decide between places within 0.08 eV.", "search": "At the core the learned potential PET-MAD made 48 relaxations, from unlike sites and from random leaps. DFT relaxed 6 structures: the lowest of those and some sites picked for their strain or bonding. The perfect crystal was searched likewise, with 1 in DFT.", "known_errors": "This kind of calculation narrowly missed its check against measurements. r²SCAN gave 9 of 13 bindings within a factor of 1.5 (median error 18%), while H in Al, N in Fe, O in Ta and Ag in Al were 36 to 70% too weak. Differences between like cases had 13 of 16 signs right, but a median error of 53%, where 50% was allowed. That covers only the hosts Al, Fe, Ni, Cu, Ag, Ta and W. In a test with embedded-atom potentials, this cell bound a vacancy 6% more strongly in W and 2% more strongly in Fe than a cell over twice as wide. In 5 DFT repeats, a line at least half as long again changed the binding by 0.015 eV (3%) on average. In 11 random cases, a search twice as wide and from another seed changed none by over 0.03 eV (3%). On nine bindings in Al, Cu, Mo and W, eight of them in smaller cells, r²SCAN in VASP differed by 0.012 eV (2%) on average, and by at most 0.035 eV (9%). On 27 in Al, Nb and Ta it differed by 0.029 eV (4%) on average, and most for Fe, whose moments differed too: by 0.12 eV (14%) in Ta, and by 0.23 eV in Nb, where our DFT code found no binding. In 58 tests of r²SCAN, PBEsol and RPBE on small cells, these settings gave forces within 0.5% of those at 600 eV with the default cores.", "binding_energy_eV": {"PBEsol": 1.08, "r²SCAN": 1.22, "RPBE": 0.99}, "agreement": "All find attraction. They span 0.23 eV, or 21% of their mean size.", "by_place": {"about": "PBEsol's binding at each unlike place that it relaxed, on the relaxations' mesh, plus the finer meshes' change of the best place's binding. So the other rows can be 0.1 eV off.", "columns": ["x from the core's middle (Å)", "y", "the clean site's volume (% over the crystal's)", "nearest atoms", "binding (eV)"], "rows": [[-0.2, -0.7, -2.8, "12 W at 2.47–3.06 Å", 1.08], [0.7, -0.7, -3.0, "12 W at 2.48–3.08 Å", 1.05], [-1.0, -0.6, -2.9, "11 W at 2.48–3.02 Å", 1.01], [0.4, 1.8, 16.7, "11 W at 2.67–3.32 Å", 0.66], [-0.2, -2.9, -5.0, "14 W at 2.62–3.14 Å", 0.18], [-4.7, -14.0, -0.1, "14 W at 2.74–3.14 Å", -0.03, "between the dislocations"]]}, "structures_in_PBEsol": {"about": "Of the main states. Atoms are given in Å from the guest, with z along the line, and at the core y normal to {110}. The crystal's nearest neighbours are 2.73 Å apart. A Löwdin charge depends on its basis, and suits only a comparison of the two places.", "clean_core": {"atoms_unlike_the_crystal's_by_common_neighbour_analysis_in_7.73_ang_of_line": {"other": 12}}, "at_the_core": {"ang_from_the_core's_middle": 0.7, "side": "the extra half-plane's (compressed)", "clean_site's_Voronoi_volume_percent_over_the_crystal's": -2.8, "nearest_atoms": "12 W at 2.47–3.06 Å", "ang_off_its_site": 0.03, "host_atoms_that_moved_over_0.3_bonds": 0, "Lowdin_charge_e": 1.11, "moment_added_to_the_cell_muB": 0.0, "atoms": ["Zn 0.00 0.00 0.00", "W 2.47 0.13 0.11", "W -2.47 0.16 -0.08", "W 0.87 -2.21 -1.27", "W -0.88 -2.20 1.29", "W -0.82 0.03 -2.61", "W 0.59 2.34 1.30", "W 0.82 0.03 2.62", "W -0.66 2.34 -1.28", "W 1.64 0.06 -2.45", "W -1.65 0.07 2.48", "W -1.72 -2.15 -1.28", "W 1.72 -2.17 1.30", "W 2.73 2.45 -1.23", "W -2.76 2.46 1.26"]}, "in_the_perfect_crystal": {"nearest_atoms": "14 W at 2.75–3.12 Å", "ang_off_its_site": 0.0, "host_atoms_that_moved_over_0.3_bonds": 0, "Lowdin_charge_e": 1.11, "moment_added_to_the_cell_muB": 0.0, "atoms": ["Zn 0.00 0.00 0.00", "W -0.92 2.25 1.30", "W 0.92 0.00 2.59", "W 0.92 -2.25 -1.30", "W -0.92 0.00 -2.59", "W 2.76 0.00 0.00", "W -2.76 0.00 -0.01", "W -0.92 -2.25 1.30", "W 0.92 2.25 -1.30", "W -1.80 0.00 2.55", "W 1.80 2.21 1.27", "W 1.80 0.00 -2.55", "W -1.80 -2.21 -1.27", "W 1.80 -2.21 1.28", "W -1.80 2.21 -1.28"]}}, "run_times": ["PBEsol relaxation of the host alone in the dipole's cell, with a search for lower electronic states, in our DFT code (609 atoms): 160 s on one H200.", "a search of a defect's sites and shapes, with the learned potential PET-MAD, 2 runs (216 to 609 atoms): 89 to 225 s each on 16 vCPUs (AMD EPYC).", "PBEsol relaxation of the defect in the dipole's cell, with a search for lower electronic states, in our DFT code, 5 runs (609 atoms): 130 to 138 s each on one H200.", "PBEsol relaxation of the defect in the dipole's cell, with a search for lower electronic states, in our DFT code (609 atoms): 121 s on one H100.", "PBEsol single point of the host alone in the dipole's cell, on a finer mesh, in our DFT code (609 atoms): 91 s on one H200.", "PBEsol single point of the defect in the dipole's cell, on a finer mesh, in our DFT code, 3 runs (609 atoms): 82 to 91 s each on one H200.", "r²SCAN single point of the defect in the dipole's cell, with a search for lower electronic states, in our DFT code (609 atoms): 200 s on one H200.", "r²SCAN single point of the host alone in the dipole's cell, with a search for lower electronic states, in our DFT code (609 atoms): 192 s on one H200.", "RPBE single point of the defect in the dipole's cell, with a search for lower electronic states, in our DFT code (609 atoms): 108 s on one H100.", "RPBE single point of the host alone in the dipole's cell, with a search for lower electronic states, in our DFT code (609 atoms): 109 s on one H200.", "PBEsol relaxation of the host alone in the perfect supercell, with a search for lower electronic states, in our DFT code (216 atoms): 879 s on 8 vCPUs (AMD EPYC).", "PBEsol relaxation of the defect in the perfect supercell, with a search for lower electronic states, in our DFT code (216 atoms): 1,691 s on 8 vCPUs (Intel Xeon).", "PBEsol single point of the host alone in the perfect supercell, on a finer mesh, in our DFT code (216 atoms): 26 s on one H200.", "PBEsol single point of the defect in the perfect supercell, on a finer mesh, in our DFT code (216 atoms): 27 s on one H200.", "r²SCAN single point of the defect in the perfect supercell, with a search for lower electronic states, in our DFT code (216 atoms): 2,158 s on 8 vCPUs (Intel Xeon).", "r²SCAN single point of the host alone in the perfect supercell, with a search for lower electronic states, in our DFT code (216 atoms): 1,447 s on 8 vCPUs (AMD EPYC).", "RPBE single point of the defect in the perfect supercell, with a search for lower electronic states, in our DFT code (216 atoms): 1,306 s on 8 vCPUs (Intel Xeon).", "RPBE single point of the host alone in the perfect supercell, with a search for lower electronic states, in our DFT code (216 atoms): 934 s on 8 vCPUs (AMD EPYC)."]}